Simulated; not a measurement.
{"formula": "La2ONAt", "space_group": "C2/m", "property": "band gap", "method": {"name": "HSE06, without phonons or spin–orbit coupling, but for the values that name the coupling", "program": "dft", "known_error": "In our tests on 150 semiconductors to which it gave 1 to 4 eV, HSE06 missed the measured gap by 0.3 eV on average, and was up to about 1 eV too narrow in ionic ones."}, "notes": ["HSE06's band edges were sought on its k-mesh, at points where the ground state's bands lie at or near their edges, and where its own levels pointed to a narrower gap. So a place that symmetry doesn't fix is usually taken from those bands, and is only rough.", "The change that spin–orbit coupling makes to the gap is from HSE06 made self-consistent with it.", "Coordinates of k are in the reciprocal axes of the conventional cell.", "The remaining notes are on the crystal's structure and ground state.", "Nearly all the compounds of At from which the hull is built are copies of like elements' compounds, so a missing competing phase is likelier than usual.", "Spin–orbit coupling, left out unless a result names it, is strong in At. In our r²SCAN tests it raised four astatides' formation energies by 0.2 eV per At atom, lowered KAtF₄'s by as much, and narrowed the astatides' gaps by up to 0.9 eV."], "structure": {"cell": {"a": 13.372, "b": 4.116, "c": 10.217, "beta": 118.44}, "sites": [["La", "4i", 0.0214, 0, 0.2781], ["La", "4i", 0.3482, 0, 0.9507], ["O", "4i", 0.1531, 0, 0.9344], ["N", "4i", 0.4659, 0, 0.8258], ["At", "4i", 0.3282, 0, 0.3752]], "relaxed_in": "r²SCAN+rVV10", "starting_structure": "a guess, made by putting other elements into another crystal's structure, with its cell estimated from like compounds, by learned potentials and a fit to DFT's volumes"}, "values": {"band_gap_eV": 2.98, "gap_type": "indirect", "valence_top_at": "near k = (0, 0.52, 0)", "conduction_bottom_at": "Γ", "least_direct_gap_eV": 3.25, "least_direct_gap_at": "Γ", "band_gap_with_spin_orbit_eV": 2.97, "gap_type_with_spin_orbit": "indirect, but nearly direct", "least_direct_gap_with_spin_orbit_eV": 3.0}, "ground_state": {"method": "r²SCAN+rVV10", "program": "dft", "energy_above_hull_meV_per_atom": 0, "band_gap_eV": 2.51, "band_gap_with_spin_orbit_eV": 2.51, "magnetic_order": "none"}, "run_times": {"this_property": ["HSE06 single point with band energies, 2 runs (10 atoms): 25 s (24 k-points, bands at 1 k-point) and 26 s (36 k-points, bands at 7 k-points) on 16 vCPUs (Intel Xeon).", "HSE06+SOC single point with band energies (10 atoms, 24 k-points, bands at 1 k-point): 12 min on 16 vCPUs (Intel Xeon).", "Together these used 3.3 vCPU-hours."]}}